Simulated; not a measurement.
{"series": "Reactions with SiH4 in the gas: oxidative addition, by its Si–H", "what_changes": "the precursor, which may be a fragment of one or the product of its earlier exchanges, and may never have been made", "about": "These values are gathered from the members' own records, and the series may have further members that aren't given here. A pair of members is compared in the methods that have both. The methods disagree on it if two put it in opposite orders, each by more than any stated margin, and it's otherwise too close to tell if one is within that margin. Signs are counted likewise. A percentage is null where the mean size is within the margin. Agreement between methods doesn't show that they're right.", "quantities": [{"quantity": "the reaction's enthalpy at 298 K, in kJ/mol", "methods_and_checks": ["Single points in def2-TZVPD in PySCF, on ωB97X-D3(BJ) structures (or in a few cases ωB97X-V's) that the learned potential OrbMol-v2 proposed, with harmonic thermal terms. Each is one reaction of free molecules in the gas, which was listed by rule, and the pair may react faster in another way. Against measurements on small molecules, ωB97M-V missed three of our five marks. Its reaction enthalpies are off by 7 kJ/mol on average (8%) in 27 cases with no transition metal, which passed, and by 20 (24%) in 14 with one, which missed. Its 16 rates of abstraction are off threefold on average, which passed. Its 12 other rates are off twentyfold, and their changes between like cases by 106%, which missed. The worst are its only two of transition metals: Ti(NMe2)4 with NH3 is ten million times too slow, for no known reason, and Fe(CO)4 with H2, which changes spin, 20,000 times too fast. Its 20 activation energies are off by 7 kJ/mol (42%), which missed. In that order CCSD(T), which lacks that Ti case, is off by 6%, 16%, elevenfold, eightfold and 21%. Four more cases have no calculated rate. Nearly all the rates are of silanes and germanes, and none is of Mo, W, Ru, Rh or Ir, nor of an exchange between centres, a silylation, an addition to an oxo or a transfer of O."], "members": [{"note": "Its own record has doubts.", "ωB97M-V": -29.8, "PW6B95-D3(BJ)": -17.1, "PBE0-D3(BJ)": -31.1, "r²SCAN-D4": -43.5}, {"note": "Its own record has doubts.", "ωB97M-V": -11.2, "PW6B95-D3(BJ)": -11.7, "PBE0-D3(BJ)": -30.3, "r²SCAN-D4": -72.6}, {"note": "Its own record has doubts.", "ωB97M-V": -47.8, "PW6B95-D3(BJ)": -42.3, "PBE0-D3(BJ)": -54.1, "r²SCAN-D4": -69.2}, {"note": "Its own record has doubts.", "ωB97M-V": -61.6, "PW6B95-D3(BJ)": -54.3, "PBE0-D3(BJ)": -66.1, "r²SCAN-D4": -118.0}, {"note": "Its own record has doubts.", "ωB97M-V": -116.7, "PW6B95-D3(BJ)": -103.7, "PBE0-D3(BJ)": -121.7, "r²SCAN-D4": -134.5}, {"note": "Its own record has doubts.", "ωB97M-V": -229.8, "PW6B95-D3(BJ)": -226.0, "PBE0-D3(BJ)": -239.7, "r²SCAN-D4": -245.1}, {"note": "Its own record has doubts.", "ωB97M-V": -81.1, "PW6B95-D3(BJ)": -61.1, "PBE0-D3(BJ)": -77.6, "r²SCAN-D4": -72.6}, {"note": "Its own record has doubts.", "ωB97M-V": -46.3, "PW6B95-D3(BJ)": -29.9, "PBE0-D3(BJ)": -38.5, "r²SCAN-D4": -32.9}, {"note": "Its own record has doubts.", "ωB97M-V": -295.7, "PW6B95-D3(BJ)": -286.8, "PBE0-D3(BJ)": -296.8, "r²SCAN-D4": -286.7}, {"note": "Its own record has doubts.", "ωB97M-V": -234.7, "PW6B95-D3(BJ)": -225.8, "PBE0-D3(BJ)": -241.4, "r²SCAN-D4": -244.5}, {"note": "Its own record has doubts.", "ωB97M-V": -61.2, "PW6B95-D3(BJ)": -43.5, "PBE0-D3(BJ)": -57.7, "r²SCAN-D4": -55.4}, {"note": "Its own record has doubts.", "ωB97M-V": -301.4, "PW6B95-D3(BJ)": -299.9, "PBE0-D3(BJ)": -308.2, "r²SCAN-D4": -307.7}, {"note": "Its own record has doubts.", "ωB97M-V": -245.0, "PW6B95-D3(BJ)": -238.1, "PBE0-D3(BJ)": -252.8, "r²SCAN-D4": -255.3}, {"note": "Its own record has doubts.", "ωB97M-V": -36.0, "PW6B95-D3(BJ)": -16.8, "PBE0-D3(BJ)": -29.6, "r²SCAN-D4": -29.3}, {"note": "Its own record has doubts.", "ωB97M-V": -40.6, "PW6B95-D3(BJ)": -27.4, "PBE0-D3(BJ)": -37.1, "r²SCAN-D4": -42.5}, {"note": "Its own record has doubts.", "ωB97M-V": -248.6, "PW6B95-D3(BJ)": -242.1, "PBE0-D3(BJ)": -256.4, "r²SCAN-D4": -259.5}, {"note": "Its own record has doubts.", "ωB97M-V": -43.9, "PW6B95-D3(BJ)": -25.0, "PBE0-D3(BJ)": -37.1, "r²SCAN-D4": -36.9}, {"note": "Its own record has doubts.", "ωB97M-V": -122.3, "PW6B95-D3(BJ)": -103.4, "PBE0-D3(BJ)": -110.7, "r²SCAN-D4": -103.0}, {"note": "Its own record has doubts.", "ωB97M-V": -60.3, "PW6B95-D3(BJ)": -39.7, "PBE0-D3(BJ)": -55.1, "r²SCAN-D4": -50.4}, {"note": "Its own record has doubts.", "ωB97M-V": -113.7, "PW6B95-D3(BJ)": -106.1, "PBE0-D3(BJ)": -111.3, "r²SCAN-D4": -100.8}, {"note": "Its own record has doubts.", "ωB97M-V": -294.1, "PW6B95-D3(BJ)": -294.0, "PBE0-D3(BJ)": -302.4, "r²SCAN-D4": -303.8}, {"note": "Its own record has doubts.", "ωB97M-V": -292.0, "PW6B95-D3(BJ)": -283.1, "PBE0-D3(BJ)": -294.8, "r²SCAN-D4": -286.5}, {"note": "Its own record has doubts.", "ωB97M-V": -119.5, "PW6B95-D3(BJ)": -96.4, "PBE0-D3(BJ)": -115.7, "r²SCAN-D4": -111.6}, {"note": "Its own record has doubts.", "ωB97M-V": -157.8, "PW6B95-D3(BJ)": -137.4, "PBE0-D3(BJ)": -158.6, "r²SCAN-D4": -153.2}, {"note": "Its own record has doubts.", "ωB97M-V": -128.8, "PW6B95-D3(BJ)": -125.8, "PBE0-D3(BJ)": -137.9, "r²SCAN-D4": -134.1}, {"note": "Its own record has doubts.", "ωB97M-V": -117.6, "PW6B95-D3(BJ)": -123.0, "PBE0-D3(BJ)": -133.6, "r²SCAN-D4": -123.3}, {"note": "Its own record has doubts.", "ωB97M-V": -144.2, "PW6B95-D3(BJ)": -150.3, "PBE0-D3(BJ)": -151.2, "r²SCAN-D4": -146.6}, {"note": "Its own record has doubts.", "ωB97M-V": -30.6, "PW6B95-D3(BJ)": -12.7, "PBE0-D3(BJ)": -24.9, "r²SCAN-D4": -16.3}, {"note": "Its own record has doubts.", "ωB97M-V": -137.8, "PW6B95-D3(BJ)": -151.8, "PBE0-D3(BJ)": -149.0, "r²SCAN-D4": -144.1}, {"note": "Its own record has doubts.", "ωB97M-V": 131.1, "PW6B95-D3(BJ)": 110.8, "PBE0-D3(BJ)": 110.7, "r²SCAN-D4": 112.9}, {"note": "Its own record has doubts.", "ωB97M-V": 133.4, "PW6B95-D3(BJ)": 118.2, "PBE0-D3(BJ)": 117.3, "r²SCAN-D4": 112.3}, {"note": "Its own record has doubts.", "ωB97M-V": -146.8, "PW6B95-D3(BJ)": -143.4, "PBE0-D3(BJ)": -156.1, "r²SCAN-D4": -151.4}, {"note": "Its own record has doubts.", "ωB97M-V": -132.5, "PW6B95-D3(BJ)": -146.1, "PBE0-D3(BJ)": -146.0, "r²SCAN-D4": -142.5}, {"note": "Its own record has doubts.", "ωB97M-V": -142.1, "PW6B95-D3(BJ)": -140.9, "PBE0-D3(BJ)": -155.8, "r²SCAN-D4": -147.9}, {"note": "Its own record has doubts.", "ωB97M-V": 157.3, "PW6B95-D3(BJ)": 129.6, "PBE0-D3(BJ)": 130.7, "r²SCAN-D4": 139.8}, {"note": "Its own record has doubts.", "ωB97M-V": -113.9, "PW6B95-D3(BJ)": -104.1, "PBE0-D3(BJ)": -111.6, "r²SCAN-D4": -95.9}, {"note": "Its own record has doubts.", "ωB97M-V": -114.3, "PW6B95-D3(BJ)": -130.3, "PBE0-D3(BJ)": -130.0, "r²SCAN-D4": -121.8}, {"note": "Its own record has doubts.", "ωB97M-V": 26.1, "PW6B95-D3(BJ)": 33.1, "PBE0-D3(BJ)": 15.6, "r²SCAN-D4": -1.3}, {"note": "Its own record has doubts.", "ωB97M-V": -28.8, "PW6B95-D3(BJ)": -19.3, "PBE0-D3(BJ)": -39.1, "r²SCAN-D4": -61.0}, {"note": "Its own record has doubts.", "ωB97M-V": -12.0, "PW6B95-D3(BJ)": -3.0, "PBE0-D3(BJ)": -18.2, "r²SCAN-D4": -24.2}, {"note": "Its own record has doubts.", "ωB97M-V": -85.2, "PBE0-D3(BJ)": -94.1, "r²SCAN-D4": -97.6}, {"note": "Its own record has doubts.", "ωB97M-V": -80.4, "PW6B95-D3(BJ)": -71.7, "PBE0-D3(BJ)": -84.5, "r²SCAN-D4": -83.4}, {"note": "Its own record has doubts.", "ωB97M-V": 24.5, "PW6B95-D3(BJ)": 39.3, "PBE0-D3(BJ)": 25.7, "r²SCAN-D4": 26.7}, {"note": "Its own record has doubts.", "ωB97M-V": 4.3, "PW6B95-D3(BJ)": 16.6, "PBE0-D3(BJ)": 8.2, "r²SCAN-D4": 8.9}, {"ωB97M-V": -45.8, "PW6B95-D3(BJ)": -30.2, "PBE0-D3(BJ)": -53.1, "r²SCAN-D4": -53.8}, {"note": "Its own record has doubts.", "ωB97M-V": -31.1, "PW6B95-D3(BJ)": -22.7, "PBE0-D3(BJ)": -38.6, "r²SCAN-D4": -53.8}, {"note": "Its own record has doubts.", "ωB97M-V": -124.5, "PW6B95-D3(BJ)": -118.5, "PBE0-D3(BJ)": -128.3, "r²SCAN-D4": -129.4}, {"note": "Its own record has doubts.", "ωB97M-V": 19.1, "PW6B95-D3(BJ)": 35.4, "PBE0-D3(BJ)": 29.3, "r²SCAN-D4": 32.0}, {"note": "Its own record has doubts.", "ωB97M-V": -145.1, "PW6B95-D3(BJ)": -145.0, "PBE0-D3(BJ)": -157.9, "r²SCAN-D4": -173.1}, {"note": "Its own record has doubts.", "ωB97M-V": -5.1, "PW6B95-D3(BJ)": 4.2, "PBE0-D3(BJ)": -3.8, "r²SCAN-D4": -14.9}, {"note": "Its own record has doubts.", "ωB97M-V": -165.1, "PW6B95-D3(BJ)": -158.7, "PBE0-D3(BJ)": -174.7, "r²SCAN-D4": -184.7}, {"note": "Its own record has doubts.", "ωB97M-V": -130.2, "PW6B95-D3(BJ)": -123.1, "PBE0-D3(BJ)": -136.5, "r²SCAN-D4": -146.2}, {"note": "Its own record has doubts.", "ωB97M-V": -18.3, "PW6B95-D3(BJ)": -4.0, "PBE0-D3(BJ)": -18.5, "r²SCAN-D4": -22.7}, {"note": "Its own record has doubts.", "ωB97M-V": -190.3, "PW6B95-D3(BJ)": -191.1, "PBE0-D3(BJ)": -208.3, "r²SCAN-D4": -244.5}, {"note": "Its own record has doubts.", "ωB97M-V": -202.1, "PW6B95-D3(BJ)": -194.5, "PBE0-D3(BJ)": -210.7, "r²SCAN-D4": -219.3}, {"note": "Its own record has doubts.", "ωB97M-V": -155.1, "PW6B95-D3(BJ)": -150.9, "PBE0-D3(BJ)": -165.8, "r²SCAN-D4": -179.7}, {"note": "Its own record has doubts.", "ωB97M-V": -14.3, "PW6B95-D3(BJ)": -0.3, "PBE0-D3(BJ)": -9.8, "r²SCAN-D4": -12.3}, {"note": "Its own record has doubts. ", "ωB97M-V": -160.7, "PW6B95-D3(BJ)": -162.0, "PBE0-D3(BJ)": -175.2, "r²SCAN-D4": -205.2}, {"note": "Its own record has doubts.", "ωB97M-V": -180.1, "PW6B95-D3(BJ)": -193.2, "PBE0-D3(BJ)": -198.9, "r²SCAN-D4": -235.5}, {"note": "Its own record has doubts.", "ωB97M-V": -156.5, "PW6B95-D3(BJ)": -153.2, "PBE0-D3(BJ)": -167.9, "r²SCAN-D4": -181.9}, {"note": "Its own record has doubts.", "ωB97M-V": 7.8, "PW6B95-D3(BJ)": 18.5, "PBE0-D3(BJ)": 12.9, "r²SCAN-D4": 2.9}, {"note": "Its own record has doubts.", "ωB97M-V": -157.8, "PW6B95-D3(BJ)": -155.4, "PBE0-D3(BJ)": -170.6, "r²SCAN-D4": -186.5}, {"note": "Its own record has doubts.", "ωB97M-V": -4.6, "PW6B95-D3(BJ)": 10.5, "PBE0-D3(BJ)": -0.1, "r²SCAN-D4": -6.7}, {"note": "Its own record has doubts.", "ωB97M-V": -156.8, "PW6B95-D3(BJ)": -166.0, "PBE0-D3(BJ)": -175.2, "r²SCAN-D4": -206.6}, {"note": "Its own record has doubts.", "ωB97M-V": -84.4, "PW6B95-D3(BJ)": -72.6, "PBE0-D3(BJ)": -79.0, "r²SCAN-D4": -78.8}, {"note": "Its own record has doubts.", "ωB97M-V": -162.8, "PW6B95-D3(BJ)": -170.6, "PBE0-D3(BJ)": -179.3, "r²SCAN-D4": -210.7}, {"note": "Its own record has doubts.", "ωB97M-V": -85.4, "PW6B95-D3(BJ)": -77.5, "PBE0-D3(BJ)": -88.1, "r²SCAN-D4": -88.0}, {"note": "Its own record has doubts.", "ωB97M-V": -74.8, "PW6B95-D3(BJ)": -70.3, "PBE0-D3(BJ)": -82.6, "r²SCAN-D4": -89.4}, {"note": "Its own record has doubts.", "ωB97M-V": -201.2, "PW6B95-D3(BJ)": -193.3, "PBE0-D3(BJ)": -210.6, "r²SCAN-D4": -221.8}, {"note": "Its own record has doubts.", "ωB97M-V": -59.0, "PW6B95-D3(BJ)": -40.9, "PBE0-D3(BJ)": -57.5, "r²SCAN-D4": -64.4}, {"note": "Its own record has doubts.", "ωB97M-V": -87.2, "PW6B95-D3(BJ)": -71.9, "PBE0-D3(BJ)": -92.2, "r²SCAN-D4": -98.5}, {"note": "Its own record has doubts.", "ωB97M-V": -86.6, "PW6B95-D3(BJ)": -81.1, "PBE0-D3(BJ)": -94.8, "r²SCAN-D4": -97.3}, {"note": "Its own record has doubts.", "ωB97M-V": -112.0, "PW6B95-D3(BJ)": -99.3, "PBE0-D3(BJ)": -112.2, "r²SCAN-D4": -106.1}, {"note": "Its own record has doubts.", "ωB97M-V": -146.5, "PW6B95-D3(BJ)": -141.5, "PBE0-D3(BJ)": -158.3, "r²SCAN-D4": -158.5}, {"note": "Its own record has doubts.", "ωB97M-V": -169.1, "PW6B95-D3(BJ)": -152.3, "PBE0-D3(BJ)": -162.5, "r²SCAN-D4": -161.0}, {"note": "Its own record has doubts.", "ωB97M-V": -104.3, "PW6B95-D3(BJ)": -97.8, "PBE0-D3(BJ)": -107.4, "r²SCAN-D4": -111.4}, {"note": "Its own record has doubts.", "ωB97M-V": -1.0, "PW6B95-D3(BJ)": 5.1, "PBE0-D3(BJ)": -6.9, "r²SCAN-D4": -21.9}, {"note": "Its own record has doubts.", "ωB97M-V": -110.9, "PW6B95-D3(BJ)": -97.1, "PBE0-D3(BJ)": -110.9, "r²SCAN-D4": -104.1}, {"note": "Its own record has doubts.", "ωB97M-V": -135.8, "PW6B95-D3(BJ)": -112.9, "PBE0-D3(BJ)": -123.7, "r²SCAN-D4": -110.0}, {"note": "Its own record has doubts.", "ωB97M-V": -229.0, "PW6B95-D3(BJ)": -225.6, "PBE0-D3(BJ)": -238.0, "r²SCAN-D4": -261.0}, {"note": "Its own record has doubts.", "ωB97M-V": -112.9, "PW6B95-D3(BJ)": -101.8, "PBE0-D3(BJ)": -112.9, "r²SCAN-D4": -106.3}, {"note": "Its own record has doubts.", "ωB97M-V": -112.2, "PW6B95-D3(BJ)": -101.9, "PBE0-D3(BJ)": -116.2, "r²SCAN-D4": -110.8}, {"note": "Its own record has doubts.", "ωB97M-V": -124.1, "PW6B95-D3(BJ)": -115.4, "PBE0-D3(BJ)": -128.7, "r²SCAN-D4": -124.2}, {"note": "Its own record has doubts.", "ωB97M-V": -143.0, "PW6B95-D3(BJ)": -155.9, "PBE0-D3(BJ)": -154.6, "r²SCAN-D4": -141.5}, {"note": "Its own record has doubts.", "ωB97M-V": -91.5, "PW6B95-D3(BJ)": -83.7, "PBE0-D3(BJ)": -89.9, "r²SCAN-D4": -80.3}, {"note": "Its own record has doubts.", "ωB97M-V": -183.9, "PW6B95-D3(BJ)": -196.8, "PBE0-D3(BJ)": -194.8, "r²SCAN-D4": -183.4}]}, {"quantity": "the enthalpy of the fastest path's highest saddle over the free reactants at 298 K, in kJ/mol", "methods_and_checks": ["Single points in def2-TZVPD in PySCF, on ωB97X-D3(BJ) structures (or in a few cases ωB97X-V's) that the learned potential OrbMol-v2 proposed, with harmonic thermal terms. Each is one reaction of free molecules in the gas, which was listed by rule, and the pair may react faster in another way. Against measurements on small molecules, ωB97M-V missed three of our five marks. Its reaction enthalpies are off by 7 kJ/mol on average (8%) in 27 cases with no transition metal, which passed, and by 20 (24%) in 14 with one, which missed. Its 16 rates of abstraction are off threefold on average, which passed. Its 12 other rates are off twentyfold, and their changes between like cases by 106%, which missed. The worst are its only two of transition metals: Ti(NMe2)4 with NH3 is ten million times too slow, for no known reason, and Fe(CO)4 with H2, which changes spin, 20,000 times too fast. Its 20 activation energies are off by 7 kJ/mol (42%), which missed. In that order CCSD(T), which lacks that Ti case, is off by 6%, 16%, elevenfold, eightfold and 21%. Four more cases have no calculated rate. Nearly all the rates are of silanes and germanes, and none is of Mo, W, Ru, Rh or Ir, nor of an exchange between centres, a silylation, an addition to an oxo or a transfer of O."], "members": [{"member": "Co(CH2CHCH2)(CO)2 + SiH4 → CoH(CH2CHCH2)(SiH3)(CO)2", "note": "Its own record has doubts.", "ωB97M-V": -11.2, "PW6B95-D3(BJ)": -1.0, "PBE0-D3(BJ)": -14.1, "r²SCAN-D4": -28.5}, {"member": "Co(CO)2(NO) + SiH4 → CoH(SiH3)(CO)2(NO)", "note": "Its own record has doubts.", "ωB97M-V": 57.2, "PW6B95-D3(BJ)": 50.1, "PBE0-D3(BJ)": 33.6, "r²SCAN-D4": -1.0}, {"member": "Ir(CH2CHCH2)(CO)2 + SiH4 → IrH(CH2CHCH2)(SiH3)(CO)2", "note": "Its own record has doubts.", "ωB97M-V": -0.5, "PW6B95-D3(BJ)": 1.2, "PBE0-D3(BJ)": -3.4, "r²SCAN-D4": -2.4}, {"member": "Ir(Me-amd)(CO)2 + SiH4 → IrH(Me-amd)(SiH3)(CO)2 (Me-amd is N,N'-dimethylacetamidinate, C4H9N2)", "note": "Its own record has doubts.", "ωB97M-V": 41.2, "PW6B95-D3(BJ)": 46.2, "PBE0-D3(BJ)": 35.6, "r²SCAN-D4": 39.4}, {"member": "Ir(acac)(CO)2 + SiH4 → IrH(SiH3)(acac)(CO)2 (acac is acetylacetonate, C5H7O2)", "note": "Its own record has doubts.", "ωB97M-V": 57.3, "PW6B95-D3(BJ)": 62.7, "PBE0-D3(BJ)": 52.4, "r²SCAN-D4": 52.3}, {"member": "Ir(acac)(cod) + SiH4 → IrH(SiH3)(acac)(cod) (acac is acetylacetonate, C5H7O2) (cod is 1,5-cyclooctadiene, C8H12)", "note": "Its own record has doubts.", "ωB97M-V": 23.4, "PW6B95-D3(BJ)": 25.5, "PBE0-D3(BJ)": 19.7, "r²SCAN-D4": 21.8}, {"member": "Ir(hfac)(CO)2 + SiH4 → IrH(SiH3)(hfac)(CO)2 (hfac is hexafluoroacetylacetonate, C5HO2F6)", "note": "Its own record has doubts.", "ωB97M-V": 49.1, "PW6B95-D3(BJ)": 54.3, "PBE0-D3(BJ)": 45.0, "r²SCAN-D4": 45.2}, {"member": "IrCl(CO)3 + SiH4 → IrH(SiH3)Cl(CO)3", "note": "Its own record has doubts.", "ωB97M-V": 13.4, "PW6B95-D3(BJ)": 16.9, "PBE0-D3(BJ)": 5.9, "r²SCAN-D4": 5.5}, {"member": "Mo(CO)5 + SiH4 → MoH(SiH3)(CO)5", "note": "Its own record has doubts.", "ωB97M-V": 14.0, "PW6B95-D3(BJ)": 35.8, "PBE0-D3(BJ)": 20.5, "r²SCAN-D4": 28.0}, {"member": "Mo(EtCp)2 + SiH4 → MoH(EtCp)2(SiH3) (EtCp is ethylcyclopentadienyl, C7H9) (Mo(EtCp)2 as a triplet)", "note": "Its own record has doubts.", "ωB97M-V": 38.5, "PW6B95-D3(BJ)": 25.7, "PBE0-D3(BJ)": 33.3, "r²SCAN-D4": 36.1}, {"member": "MoCp2 + SiH4 → MoH(SiH3)Cp2 (Cp is cyclopentadienyl, C5H5) (MoCp2 as a triplet)", "note": "Its own record has doubts.", "ωB97M-V": 35.3, "PW6B95-D3(BJ)": 24.8, "PBE0-D3(BJ)": 27.7, "r²SCAN-D4": 29.9}, {"member": "NbCp(CO)3 + SiH4 → NbH(SiH3)Cp(CO)3 (Cp is cyclopentadienyl, C5H5)", "note": "Its own record has doubts.", "ωB97M-V": -76.0, "PW6B95-D3(BJ)": -81.3, "PBE0-D3(BJ)": -91.2, "r²SCAN-D4": -81.2}, {"member": "Pt(CH2CHCH2)2 + SiH4 → PtH(CH2CHCH2)2(SiH3)", "note": "Its own record has doubts.", "ωB97M-V": 30.8, "PW6B95-D3(BJ)": 34.8, "PBE0-D3(BJ)": 26.4, "r²SCAN-D4": 29.2}, {"member": "Pt(CH3)2(CO)2 + SiH4 → PtH(SiH3)(CH3)2(CO)2", "note": "Its own record has doubts.", "ωB97M-V": 83.1, "PW6B95-D3(BJ)": 89.2, "PBE0-D3(BJ)": 77.5, "r²SCAN-D4": 78.7}, {"member": "Pt(CH3)2(cod) + SiH4 → PtH(SiH3)(CH3)2(cod) (cod is 1,5-cyclooctadiene, C8H12)", "note": "Its own record has doubts.", "ωB97M-V": 57.8, "PW6B95-D3(BJ)": 60.2, "PBE0-D3(BJ)": 51.4, "r²SCAN-D4": 57.0}, {"member": "Pt(acac)2 + SiH4 → PtH(SiH3)(acac)2 (acac is acetylacetonate, C5H7O2)", "note": "Its own record has doubts.", "ωB97M-V": 109.3, "PW6B95-D3(BJ)": 110.8, "PBE0-D3(BJ)": 105.0, "r²SCAN-D4": 101.8}, {"member": "PtCl2(CO) + SiH4 → PtH(SiH3)Cl2(CO)", "note": "Its own record has doubts.", "ωB97M-V": -102.7, "PW6B95-D3(BJ)": -90.4, "PBE0-D3(BJ)": -94.4, "r²SCAN-D4": -88.5}, {"member": "PtCl2(CO)2 + SiH4 → PtH(SiH3)Cl2(CO)2", "note": "Its own record has doubts.", "ωB97M-V": 79.3, "PW6B95-D3(BJ)": 91.2, "PBE0-D3(BJ)": 86.6, "r²SCAN-D4": 95.1}, {"member": "Rh(C2H4)2(acac) + SiH4 → RhH(C2H4)2(SiH3)(acac) (acac is acetylacetonate, C5H7O2)", "note": "Its own record has doubts.", "ωB97M-V": 24.2, "PW6B95-D3(BJ)": 27.6, "PBE0-D3(BJ)": 18.7, "r²SCAN-D4": 13.9}, {"member": "Rh(CH2CHCH2)(CO)2 + SiH4 → RhH(CH2CHCH2)(SiH3)(CO)2", "note": "Its own record has doubts.", "ωB97M-V": 7.2, "PW6B95-D3(BJ)": 15.2, "PBE0-D3(BJ)": 1.4, "r²SCAN-D4": -1.4}, {"member": "Rh(Me-amd)(CO)2 + SiH4 → RhH(Me-amd)(SiH3)(CO)2 (Me-amd is N,N'-dimethylacetamidinate, C4H9N2)", "note": "Its own record has doubts.", "ωB97M-V": 43.2, "PW6B95-D3(BJ)": 47.9, "PBE0-D3(BJ)": 38.5, "r²SCAN-D4": 37.4}, {"member": "Rh(acac)(cod) + SiH4 → RhH(SiH3)(acac)(cod) (acac is acetylacetonate, C5H7O2) (cod is 1,5-cyclooctadiene, C8H12)", "note": "Its own record has doubts.", "ωB97M-V": 29.8, "PW6B95-D3(BJ)": 31.5, "PBE0-D3(BJ)": 25.2, "r²SCAN-D4": 22.2}, {"member": "Rh(hfac)(CO)2 + SiH4 → RhH(SiH3)(hfac)(CO)2 (hfac is hexafluoroacetylacetonate, C5HO2F6)", "note": "Its own record has doubts.", "ωB97M-V": 48.4, "PW6B95-D3(BJ)": 52.4, "PBE0-D3(BJ)": 44.5, "r²SCAN-D4": 40.0}, {"member": "RhCl3 + SiH4 → RhH(SiH3)Cl3", "note": "Its own record has doubts.", "ωB97M-V": -45.2, "PW6B95-D3(BJ)": -49.4, "PBE0-D3(BJ)": -54.4, "r²SCAN-D4": -54.0}, {"member": "Ru(C2H5)Cp(CO) + SiH4 → RuH(C2H5)(SiH3)Cp(CO) (Cp is cyclopentadienyl, C5H5)", "note": "Its own record has doubts.", "ωB97M-V": 47.0, "PW6B95-D3(BJ)": 45.8, "PBE0-D3(BJ)": 48.3, "r²SCAN-D4": 46.4}, {"member": "WCp2 + SiH4 → WH(SiH3)Cp2 (Cp is cyclopentadienyl, C5H5) (WCp2 as a triplet)", "note": "Its own record has doubts.", "ωB97M-V": 29.9, "PW6B95-D3(BJ)": 19.2, "PBE0-D3(BJ)": 22.6, "r²SCAN-D4": 26.8}], "agreement": {"margin": 4.0, "all methods": {"on_each_member's_sign": {"agree": 22, "disagree": 0, "too_close_to_tell": 4}, "on_each_pair's_order": {"agree": 261, "disagree": 28, "too_close_to_tell": 36}}, "PW6B95-D3(BJ) against ωB97M-V": {"on_each_member's_sign": {"agree": 24, "disagree": 0, "too_close_to_tell": 2}, "on_each_pair's_order": {"agree": 282, "disagree": 13, "too_close_to_tell": 30}, "mean_difference": 2.43, "mean_absolute_difference_as_percent_of_the_mean_size": 14.4, "mean_absolute_difference_in_changes_between_members_as_percent_of_their_mean_size": 17.4}, "PBE0-D3(BJ) against ωB97M-V": {"on_each_member's_sign": {"agree": 24, "disagree": 0, "too_close_to_tell": 2}, "on_each_pair's_order": {"agree": 294, "disagree": 4, "too_close_to_tell": 27}, "mean_difference": -4.67, "mean_absolute_difference_as_percent_of_the_mean_size": 14.6, "mean_absolute_difference_in_changes_between_members_as_percent_of_their_mean_size": 12.9}, "r²SCAN-D4 against ωB97M-V": {"on_each_member's_sign": {"agree": 23, "disagree": 0, "too_close_to_tell": 3}, "on_each_pair's_order": {"agree": 279, "disagree": 17, "too_close_to_tell": 29}, "mean_difference": -5.16, "mean_absolute_difference_as_percent_of_the_mean_size": 19.2, "mean_absolute_difference_in_changes_between_members_as_percent_of_their_mean_size": 23.4}}}]}